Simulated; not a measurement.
{"series": "Core-level shifts of the host's atoms around an interstitial guest next to an interstitial O in Hf₀.₅Zr₀.₅O₂ in hafnia's polar orthorhombic form, with Hf and Zr in alternate (001) planes", "what_changes": "the guest and the charge, and with them at times the shape or the kind of site", "about": "These values are gathered from the members' own records, and the series may have further members that aren't given here. A pair of members is compared in the methods that have both. The methods disagree on it if two put it in opposite orders, each by more than any stated margin, and it's otherwise too close to tell if one is within that margin. Signs are counted likewise. A percentage is null where the mean size is within the margin. Agreement between methods doesn't show that they're right.", "quantities": [{"quantity": "the Zr 3d shift of the defect's own Zr, or else of the one whose bonds it changes most, or if our count of bonds finds none, of the one within 5.5 Å that has the largest initial-state shift, against its own site in the perfect crystal (or, if it's on none, the mean of the sites), in eV", "methods_and_checks": ["Each is a ΔSCF shift in VASP, with a whole core hole, on r²SCAN's structure in a cell of 144 sites, and is positive for a higher binding energy. A small v is a vacancy. This method missed its lab check: r²SCAN's shifts of hosts' atoms were a mean 56% off those measured for the same bonds at surfaces, at interfaces and in films, mostly too large at charged defects and too small at neutral ones, and its shifts of guests were 89% off. That of Si–H in silicon had the wrong sign, and no metal's line was checked."], "members": [{"member": "H_i–O_i(+1)", "note": "The Zr is on or near a site of its own, 2.1 Å from the nearest part of the defect, and has 8 O at 2.10 to 2.34 Å. The site of O that holds O and O is of kind 4 of 4, which has 2 Zr at 2.04 to 2.16 Å and 1 Hf at 2.13 Å in the perfect crystal.", "r²SCAN": 0.16, "HSE06": 0.17, "PBEsol": 0.14}, {"member": "H_i–O_i(-1)", "note": "The Zr is on or near a site of its own, 2.2 Å from the nearest part of the defect, and has 8 O at 2.06 to 2.31 Å. The empty site of O is of kind 3 of 4, which has 2 Hf at 2.04 to 2.14 Å and 1 Zr at 2.17 Å in the perfect crystal.", "r²SCAN": -0.31, "HSE06": -0.34, "PBEsol": -0.3}, {"member": "H_i–O_i(-3)", "note": "The Zr is on or near a site of its own, 1.9 Å from the nearest part of the defect, and has 1 H at 1.93 Å and 8 O at 2.06 to 2.76 Å.", "r²SCAN": -0.79, "HSE06": -0.84, "PBEsol": -0.78}], "agreement": {"margin": 0.1, "all methods": {"on_each_member's_sign": {"agree": 3, "disagree": 0}, "on_each_pair's_order": {"agree": 3, "disagree": 0}}, "HSE06 against r²SCAN": {"on_each_member's_sign": {"agree": 3, "disagree": 0}, "on_each_pair's_order": {"agree": 3, "disagree": 0}, "mean_difference": -0.0233, "mean_absolute_difference_as_percent_of_the_mean_size": 7.1, "mean_absolute_difference_in_changes_between_members_as_percent_of_their_mean_size": 6.3}, "PBEsol against r²SCAN": {"on_each_member's_sign": {"agree": 3, "disagree": 0}, "on_each_pair's_order": {"agree": 3, "disagree": 0}, "mean_difference": 0.0, "mean_absolute_difference_as_percent_of_the_mean_size": 3.2, "mean_absolute_difference_in_changes_between_members_as_percent_of_their_mean_size": 3.2}}}, {"quantity": "the O 1s shift of any O that is bonded to H, or else of the defect's own O, or else of the one whose bonds it changes most, or if our count of bonds finds none, of the one within 5.5 Å that has the largest initial-state shift, against its own site in the perfect crystal (or, if it's on none, the mean of the sites), in eV", "methods_and_checks": ["Each is a ΔSCF shift in VASP, with a whole core hole, on r²SCAN's structure in a cell of 144 sites, and is positive for a higher binding energy. A small v is a vacancy. This method missed its lab check: r²SCAN's shifts of hosts' atoms were a mean 56% off those measured for the same bonds at surfaces, at interfaces and in films, mostly too large at charged defects and too small at neutral ones, and its shifts of guests were 89% off. That of Si–H in silicon had the wrong sign, and no metal's line was checked."], "members": [{"member": "H_i–O_i(+1)", "note": "The O is on or near a site of its own, 1.0 Å from the nearest part of the defect, and has 1 H at 0.97 Å, 2 Hf at 2.16 to 2.23 Å, 1 Zr at 2.39 Å and 1 O at 2.43 Å. The site of O that holds O and O is of kind 4 of 4, which has 2 Zr at 2.04 to 2.16 Å and 1 Hf at 2.13 Å in the perfect crystal.", "r²SCAN": 2.54, "HSE06": 2.57, "PBEsol": 2.35}, {"member": "H_i–O_i(-1)", "note": "The O is part of the defect itself, on no site of O's own or sharing one, and has 1 H at 0.98 Å, 1 Hf at 2.13 Å, 2 Zr at 2.24 to 2.34 Å and 5 O at 2.35 to 2.75 Å. The empty site of O is of kind 3 of 4, which has 2 Hf at 2.04 to 2.14 Å and 1 Zr at 2.17 Å in the perfect crystal. Another O shifts the other way, by -0.92 eV in r²SCAN.", "r²SCAN": 0.93, "HSE06": 0.94, "PBEsol": 0.84}, {"member": "H_i–O_i(-3)", "note": "The O is part of the defect itself, on no site of O's own or sharing one, and has 3 Zr at 2.06 to 2.83 Å, 1 Hf at 2.08 Å and 5 O at 2.31 to 2.61 Å.", "r²SCAN": -1.15, "HSE06": -1.18, "PBEsol": -1.06}], "agreement": {"margin": 0.1, "all methods": {"on_each_member's_sign": {"agree": 3, "disagree": 0}, "on_each_pair's_order": {"agree": 3, "disagree": 0}}, "HSE06 against r²SCAN": {"on_each_member's_sign": {"agree": 3, "disagree": 0}, "on_each_pair's_order": {"agree": 3, "disagree": 0}, "mean_difference": 0.00333, "mean_absolute_difference_as_percent_of_the_mean_size": 1.5, "mean_absolute_difference_in_changes_between_members_as_percent_of_their_mean_size": 1.6}, "PBEsol against r²SCAN": {"on_each_member's_sign": {"agree": 3, "disagree": 0}, "on_each_pair's_order": {"agree": 3, "disagree": 0}, "mean_difference": -0.0633, "mean_absolute_difference_as_percent_of_the_mean_size": 8.0, "mean_absolute_difference_in_changes_between_members_as_percent_of_their_mean_size": 7.6}}}]}